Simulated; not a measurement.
{"series": "Guests on sites of S at the intrinsic stacking fault on (1 1 1) in zinc-blende ZnS", "what_changes": "the guest", "about": "These values are gathered from the members' own records, and the series may have further members that aren't given here. A pair of members is compared in the methods that have both. The methods disagree on it if two put it in opposite orders, each by more than any stated margin, and it's otherwise too close to tell if one is within that margin. Signs are counted likewise. A percentage is null where the mean size is within the margin. Agreement between methods doesn't show that they're right.", "quantities": [{"quantity": "the segregation energy on the site nearest the fault's middle, in eV", "methods_and_checks": [{"for": ["a vacancy of S, neutral", "O on a site of S, neutral", "Se on a site of S, neutral", "Te on a site of S, neutral"], "about": "Each energy is against a site far from the fault, and is negative where the fault binds the guest. r²SCAN relaxed a member in the DFT code, with plane waves and PAW, and any other functional is a single point on that structure, scaled to its own volume but for HSE06 and TASK. No segregation energy has been checked against a measurement."}, {"for": ["N on a site of S, at a charge of −1", "P on a site of S, at a charge of −1", "As on a site of S, at a charge of −1", "Sb on a site of S, at a charge of −1"], "about": "Each energy is against a site far from the fault, and is negative where the fault binds the guest. The fault is polar: in r²SCAN an electron's potential energy steps by +0.022 eV across it, as the height rises towards the cation face. So a negative guest lies 0.022 eV higher anywhere above the fault, until free carriers screen the step. Its energies are shifted to count from the crystal on the other side, with the repeated cell's own field taken out. Every method takes r²SCAN's step, so they agree more than they otherwise would. r²SCAN relaxed a member in the DFT code, with plane waves and PAW, and any other functional is a single point on that structure, scaled to its own volume but for HSE06 and TASK. No segregation energy has been checked against a measurement."}, {"for": ["F on a site of S, at a charge of +1", "Cl on a site of S, at a charge of +1", "Br on a site of S, at a charge of +1", "I on a site of S, at a charge of +1"], "about": "Each energy is against a site far from the fault, and is negative where the fault binds the guest. The fault is polar: in r²SCAN an electron's potential energy steps by +0.022 eV across it, as the height rises towards the cation face. So a positive guest lies 0.022 eV higher anywhere below the fault, until free carriers screen the step. Its energies are shifted to count from the crystal on the other side, with the repeated cell's own field taken out. Every method takes r²SCAN's step, so they agree more than they otherwise would. r²SCAN relaxed a member in the DFT code, with plane waves and PAW, and any other functional is a single point on that structure, scaled to its own volume but for HSE06 and TASK. No segregation energy has been checked against a measurement."}], "members": [{"member": "a vacancy of S, neutral", "note": "In these narrow cells the rebonded form of such a vacancy differs by up to 0.06 eV in r²SCAN between directions that are alike in the perfect crystal. By an estimate that shifts a site's energy by up to about 0.025 eV, which can be over 100% of it.", "r2SCAN": -0.001, "HSE06": -0.007, "PBEsol": -0.001}, {"member": "N on a site of S, at a charge of −1", "r2SCAN": 0.035, "HSE06": 0.024, "PBEsol": 0.037}, {"member": "O on a site of S, neutral", "r2SCAN": 0.002, "HSE06": -0.006, "PBEsol": 0.004}, {"member": "F on a site of S, at a charge of +1", "r2SCAN": -0.007, "HSE06": -0.002, "PBEsol": -0.012}, {"member": "P on a site of S, at a charge of −1", "r2SCAN": 0.028, "HSE06": 0.024, "PBEsol": 0.027}, {"member": "Cl on a site of S, at a charge of +1", "r2SCAN": -0.002, "HSE06": 0.005, "PBEsol": -0.001}, {"member": "As on a site of S, at a charge of −1", "r2SCAN": 0.023, "HSE06": 0.021, "PBEsol": 0.022}, {"member": "Se on a site of S, neutral", "r2SCAN": -0.001, "HSE06": 0.001, "PBEsol": -0.003}, {"member": "Br on a site of S, at a charge of +1", "r2SCAN": -0.001, "HSE06": 0.007, "PBEsol": -0.001}, {"member": "Sb on a site of S, at a charge of −1", "r2SCAN": 0.016, "HSE06": 0.018, "PBEsol": 0.012}, {"member": "Te on a site of S, neutral", "r2SCAN": -0.003, "HSE06": 0.002, "PBEsol": -0.007}, {"member": "I on a site of S, at a charge of +1", "r2SCAN": -0.001, "HSE06": 0.009, "PBEsol": -0.003}], "agreement": {"margin": 0.01, "all methods": {"on_each_member's_sign": {"agree": 4, "disagree": 0, "too_close_to_tell": 8}, "on_each_pair's_order": {"agree": 30, "disagree": 0, "too_close_to_tell": 36}}, "HSE06 against r2SCAN": {"on_each_member's_sign": {"agree": 4, "disagree": 0, "too_close_to_tell": 8}, "on_each_pair's_order": {"agree": 31, "disagree": 0, "too_close_to_tell": 35}, "mean_difference": 0.000667, "mean_absolute_difference_as_percent_of_the_mean_size": null, "mean_absolute_difference_in_changes_between_members_as_percent_of_their_mean_size": 52.7}, "PBEsol against r2SCAN": {"on_each_member's_sign": {"agree": 4, "disagree": 0, "too_close_to_tell": 8}, "on_each_pair's_order": {"agree": 34, "disagree": 0, "too_close_to_tell": 32}, "mean_difference": -0.00117, "mean_absolute_difference_as_percent_of_the_mean_size": null, "mean_absolute_difference_in_changes_between_members_as_percent_of_their_mean_size": 18.0}}}, {"quantity": "the segregation energy on the next site, 2.7 Å from the fault's middle, in eV", "methods_and_checks": [{"for": ["a vacancy of S, neutral", "O on a site of S, neutral", "Se on a site of S, neutral", "Te on a site of S, neutral"], "about": "Each energy is against a site far from the fault, and is negative where the fault binds the guest. r²SCAN relaxed a member in the DFT code, with plane waves and PAW, and any other functional is a single point on that structure, scaled to its own volume but for HSE06 and TASK. No segregation energy has been checked against a measurement."}, {"for": ["N on a site of S, at a charge of −1", "P on a site of S, at a charge of −1", "As on a site of S, at a charge of −1", "Sb on a site of S, at a charge of −1"], "about": "Each energy is against a site far from the fault, and is negative where the fault binds the guest. The fault is polar: in r²SCAN an electron's potential energy steps by +0.022 eV across it, as the height rises towards the cation face. So a negative guest lies 0.022 eV higher anywhere above the fault, until free carriers screen the step. Its energies are shifted to count from the crystal on the other side, with the repeated cell's own field taken out. Every method takes r²SCAN's step, so they agree more than they otherwise would. r²SCAN relaxed a member in the DFT code, with plane waves and PAW, and any other functional is a single point on that structure, scaled to its own volume but for HSE06 and TASK. No segregation energy has been checked against a measurement."}, {"for": ["F on a site of S, at a charge of +1", "Cl on a site of S, at a charge of +1", "Br on a site of S, at a charge of +1", "I on a site of S, at a charge of +1"], "about": "Each energy is against a site far from the fault, and is negative where the fault binds the guest. The fault is polar: in r²SCAN an electron's potential energy steps by +0.022 eV across it, as the height rises towards the cation face. So a positive guest lies 0.022 eV higher anywhere below the fault, until free carriers screen the step. Its energies are shifted to count from the crystal on the other side, with the repeated cell's own field taken out. Every method takes r²SCAN's step, so they agree more than they otherwise would. r²SCAN relaxed a member in the DFT code, with plane waves and PAW, and any other functional is a single point on that structure, scaled to its own volume but for HSE06 and TASK. No segregation energy has been checked against a measurement."}], "members": [{"member": "a vacancy of S, neutral", "note": "In these narrow cells the rebonded form of such a vacancy differs by up to 0.06 eV in r²SCAN between directions that are alike in the perfect crystal. By an estimate that shifts a site's energy by up to about 0.025 eV, which can be over 100% of it.", "r2SCAN": -0.007, "HSE06": -0.014, "PBEsol": -0.009}, {"member": "N on a site of S, at a charge of −1", "r2SCAN": 0.037, "HSE06": 0.03, "PBEsol": 0.037}, {"member": "O on a site of S, neutral", "r2SCAN": -0.005, "HSE06": -0.012, "PBEsol": -0.004}, {"member": "F on a site of S, at a charge of +1", "r2SCAN": -0.02, "HSE06": -0.019, "PBEsol": -0.026}, {"member": "P on a site of S, at a charge of −1", "r2SCAN": 0.033, "HSE06": 0.034, "PBEsol": 0.032}, {"member": "Cl on a site of S, at a charge of +1", "r2SCAN": -0.011, "HSE06": -0.011, "PBEsol": -0.01}, {"member": "As on a site of S, at a charge of −1", "r2SCAN": 0.029, "HSE06": 0.031, "PBEsol": 0.027}, {"member": "Se on a site of S, neutral", "r2SCAN": -0.001, "HSE06": 0.0, "PBEsol": -0.002}, {"member": "Br on a site of S, at a charge of +1", "r2SCAN": -0.012, "HSE06": -0.01, "PBEsol": -0.011}, {"member": "Sb on a site of S, at a charge of −1", "r2SCAN": 0.019, "HSE06": 0.025, "PBEsol": 0.017}, {"member": "Te on a site of S, neutral", "r2SCAN": -0.005, "HSE06": -0.001, "PBEsol": -0.007}, {"member": "I on a site of S, at a charge of +1", "r2SCAN": -0.016, "HSE06": -0.012, "PBEsol": -0.015}], "agreement": {"margin": 0.01, "all methods": {"on_each_member's_sign": {"agree": 6, "disagree": 0, "too_close_to_tell": 6}, "on_each_pair's_order": {"agree": 35, "disagree": 0, "too_close_to_tell": 31}}, "HSE06 against r2SCAN": {"on_each_member's_sign": {"agree": 7, "disagree": 0, "too_close_to_tell": 5}, "on_each_pair's_order": {"agree": 36, "disagree": 0, "too_close_to_tell": 30}, "mean_difference": 0.0, "mean_absolute_difference_as_percent_of_the_mean_size": 21.5, "mean_absolute_difference_in_changes_between_members_as_percent_of_their_mean_size": 21.8}, "PBEsol against r2SCAN": {"on_each_member's_sign": {"agree": 7, "disagree": 0, "too_close_to_tell": 5}, "on_each_pair's_order": {"agree": 40, "disagree": 0, "too_close_to_tell": 26}, "mean_difference": -0.001, "mean_absolute_difference_as_percent_of_the_mean_size": 10.3, "mean_absolute_difference_in_changes_between_members_as_percent_of_their_mean_size": 9.6}}}]}